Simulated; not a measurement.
{"series": "Reactions of Ti(N(CH3)2)2Cl2 in the gas: insertion at Ti–Cl", "what_changes": "the other molecule", "about": "These values are gathered from the members' own records, and the series may have further members that aren't given here. A pair of members is compared in the methods that have both. The methods disagree on it if two put it in opposite orders, each by more than any stated margin, and it's otherwise too close to tell if one is within that margin. Signs are counted likewise. A percentage is null where the mean size is within the margin. Agreement between methods doesn't show that they're right.", "quantities": [{"quantity": "the reaction's enthalpy at 298 K, in kJ/mol", "methods_and_checks": ["Single points in def2-TZVPD in PySCF, on ωB97X-D3(BJ) structures (or in a few cases ωB97X-V's) that the learned potential OrbMol-v2 proposed, with harmonic thermal terms. Each is one reaction of free molecules in the gas, which was listed by rule, and the pair may react faster in another way. Against measurements on small molecules, ωB97M-V missed three of our five marks. Its reaction enthalpies are off by 7 kJ/mol on average (8%) in 27 cases with no transition metal, which passed, and by 20 (24%) in 14 with one, which missed. Its 16 rates of abstraction are off threefold on average, which passed. Its 12 other rates are off twentyfold, and their changes between like cases by 106%, which missed. The worst are its only two of transition metals: Ti(NMe2)4 with NH3 is ten million times too slow, for no known reason, and Fe(CO)4 with H2, which changes spin, 20,000 times too fast. Its 20 activation energies are off by 7 kJ/mol (42%), which missed. In that order CCSD(T), which lacks that Ti case, is off by 6%, 16%, elevenfold, eightfold and 21%. Four more cases have no calculated rate. Nearly all the rates are of silanes and germanes, and none is of Mo, W, Ru, Rh or Ir, nor of an exchange between centres, a silylation, an addition to an oxo or a transfer of O."], "members": [{"member": "Ti(N(CH3)2)2Cl2 + SiCl2 → Ti(N(CH3)2)2(SiCl3)Cl", "note": "Its own record has doubts.", "ωB97M-V": -84.5, "PW6B95-D3(BJ)": -90.4, "PBE0-D3(BJ)": -105.0, "r²SCAN-D4": -95.1}, {"member": "Ti(N(CH3)2)2Cl2 + SiF2 → Ti(N(CH3)2)2(SiClF2)Cl", "note": "Its own record has doubts.", "ωB97M-V": -68.2, "PW6B95-D3(BJ)": -76.2, "PBE0-D3(BJ)": -90.4, "r²SCAN-D4": -86.7}, {"member": "Ti(N(CH3)2)2Cl2 + SiH2 → Ti(N(CH3)2)2(SiH2Cl)Cl", "note": "Its own record has doubts.", "ωB97M-V": -147.1, "PW6B95-D3(BJ)": -155.8, "PBE0-D3(BJ)": -167.8, "r²SCAN-D4": -161.7}], "agreement": {"margin": 4.0, "all methods": {"on_each_member's_sign": {"agree": 3, "disagree": 0}, "on_each_pair's_order": {"agree": 3, "disagree": 0}}, "PW6B95-D3(BJ) against ωB97M-V": {"on_each_member's_sign": {"agree": 3, "disagree": 0}, "on_each_pair's_order": {"agree": 3, "disagree": 0}, "mean_difference": -7.53, "mean_absolute_difference_as_percent_of_the_mean_size": 7.5, "mean_absolute_difference_in_changes_between_members_as_percent_of_their_mean_size": 3.5}, "PBE0-D3(BJ) against ωB97M-V": {"on_each_member's_sign": {"agree": 3, "disagree": 0}, "on_each_pair's_order": {"agree": 3, "disagree": 0}, "mean_difference": -21.1, "mean_absolute_difference_as_percent_of_the_mean_size": 21.1, "mean_absolute_difference_in_changes_between_members_as_percent_of_their_mean_size": 2.2}, "r²SCAN-D4 against ωB97M-V": {"on_each_member's_sign": {"agree": 3, "disagree": 0}, "on_each_pair's_order": {"agree": 3, "disagree": 0}, "mean_difference": -14.6, "mean_absolute_difference_as_percent_of_the_mean_size": 14.6, "mean_absolute_difference_in_changes_between_members_as_percent_of_their_mean_size": 10.0}}}, {"quantity": "the enthalpy of the fastest path's highest saddle over the free reactants at 298 K, in kJ/mol", "methods_and_checks": ["Single points in def2-TZVPD in PySCF, on ωB97X-D3(BJ) structures (or in a few cases ωB97X-V's) that the learned potential OrbMol-v2 proposed, with harmonic thermal terms. Each is one reaction of free molecules in the gas, which was listed by rule, and the pair may react faster in another way. Against measurements on small molecules, ωB97M-V missed three of our five marks. Its reaction enthalpies are off by 7 kJ/mol on average (8%) in 27 cases with no transition metal, which passed, and by 20 (24%) in 14 with one, which missed. Its 16 rates of abstraction are off threefold on average, which passed. Its 12 other rates are off twentyfold, and their changes between like cases by 106%, which missed. The worst are its only two of transition metals: Ti(NMe2)4 with NH3 is ten million times too slow, for no known reason, and Fe(CO)4 with H2, which changes spin, 20,000 times too fast. Its 20 activation energies are off by 7 kJ/mol (42%), which missed. In that order CCSD(T), which lacks that Ti case, is off by 6%, 16%, elevenfold, eightfold and 21%. Four more cases have no calculated rate. Nearly all the rates are of silanes and germanes, and none is of Mo, W, Ru, Rh or Ir, nor of an exchange between centres, a silylation, an addition to an oxo or a transfer of O."], "members": [{"member": "Ti(N(CH3)2)2Cl2 + SiCl2 → Ti(N(CH3)2)2(SiCl3)Cl", "note": "Its own record has doubts.", "ωB97M-V": -34.1, "PW6B95-D3(BJ)": -45.7, "PBE0-D3(BJ)": -50.1, "r²SCAN-D4": -46.8}, {"member": "Ti(N(CH3)2)2Cl2 + SiF2 → Ti(N(CH3)2)2(SiClF2)Cl", "note": "Its own record has doubts.", "ωB97M-V": -17.6, "PW6B95-D3(BJ)": -30.0, "PBE0-D3(BJ)": -34.3, "r²SCAN-D4": -35.5}], "agreement": {"margin": 4.0, "all methods": {"on_each_member's_sign": {"agree": 2, "disagree": 0}, "on_each_pair's_order": {"agree": 1, "disagree": 0}}, "PW6B95-D3(BJ) against ωB97M-V": {"on_each_member's_sign": {"agree": 2, "disagree": 0}, "on_each_pair's_order": {"agree": 1, "disagree": 0}, "mean_difference": -12.0, "mean_absolute_difference_as_percent_of_the_mean_size": 46.4, "mean_absolute_difference_in_changes_between_members_as_percent_of_their_mean_size": 4.8}, "PBE0-D3(BJ) against ωB97M-V": {"on_each_member's_sign": {"agree": 2, "disagree": 0}, "on_each_pair's_order": {"agree": 1, "disagree": 0}, "mean_difference": -16.3, "mean_absolute_difference_as_percent_of_the_mean_size": 63.2, "mean_absolute_difference_in_changes_between_members_as_percent_of_their_mean_size": 4.2}, "r²SCAN-D4 against ωB97M-V": {"on_each_member's_sign": {"agree": 2, "disagree": 0}, "on_each_pair's_order": {"agree": 1, "disagree": 0}, "mean_difference": -15.3, "mean_absolute_difference_as_percent_of_the_mean_size": 59.2, "mean_absolute_difference_in_changes_between_members_as_percent_of_their_mean_size": 31.5}}}]}